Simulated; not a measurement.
{"formula": "Y2Rh6BC", "space_group": "Fm-3m", "property": "electric field gradients and quadrupole couplings", "method": {"name": "r²SCAN", "program": "dft", "known_error": "In our tests on 74 crystals, 83 quadrupole couplings of various elements lay typically 10% from the measured ones, and within 25% four times in five, though small ones can be far off."}, "notes": ["The gradients are for atoms at rest. Vzz is the tensor's principal value of largest size."], "values": {"sites": {"Y": {"Vzz_1e21_V_per_m2": 0.0}, "Rh": {"Vzz_1e21_V_per_m2": -1.49, "asymmetry": 0.0, "Vzz_axis": "along ⟨100⟩ (along its bonds to B and C)"}, "B": {"Vzz_1e21_V_per_m2": 0.0}, "C": {"Vzz_1e21_V_per_m2": 0.0}}}, "structure": {"cell": {"a": 8.326}, "sites": [["Y", "8c", 0.25, 0.25, 0.25], ["Rh", "24e", 0.2529, 0, 0], ["B", "4a", 0, 0, 0], ["C", "4b", 0.5, 0.5, 0.5]], "relaxed_in": "r²SCAN", "starting_structure": "a guess, made by putting other elements into another crystal's structure, and relaxing or resizing it with learned potentials"}, "ground_state": {"method": "r²SCAN", "program": "dft", "energy_above_hull_meV_per_atom": 0, "magnetic_order": "none"}, "notes_on_the_results": {"notes": ["Among the atoms of Rh, Vzz lies along 3 different directions.", "By Löwdin's projections, Rh's d orbitals hold 8.30 electrons, and dxy + dx²−y² − (dxz + dyz)/2 − dz² is +0.47, with z along the axis of Vzz. These counts move charge from anions to cations, so they compare only between sites with like neighbours, and to about 0.03 electron. A positive imbalance makes Vzz more positive, but uneven p orbitals, which aren't counted, often outweigh it."]}, "run_times": {"this_property": ["r²SCAN single point with electric field gradients, 2 runs (10 atoms): 12 s (11×11×11 k-mesh) and 19 s (14×14×14 k-mesh) on 4 vCPUs (AMD EPYC).", "r²SCAN single point (10 atoms, 9×9×9 k-mesh): 11 s on 4 vCPUs (AMD EPYC).", "Together these used 2.8 vCPU-minutes."]}}